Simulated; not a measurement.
{"reaction": "YCl3 + AlH(CH3)2 → YHCl2 + Al(CH3)2Cl", "what": "Exchange of ligands in the gas: Cl on Y changes places with H on the Al of AlH(CH3)2.", "about": "One reaction of two uncharged molecules in the gas. The first is a precursor for atomic layer or chemical vapour deposition, a fragment of one or the product of its earlier exchanges, and the other a co-reactant, etchant, by-product or radical that it may meet. Such reactions run where doses overlap, and are only analogues of those on a surface. The reaction was listed by rule, so the same pair may react faster in another way, and its molecules may never have been made. Each is taken as a monomer, though some, such as BH3 and many of Al's, dimerise. Formulas show which atoms are joined, and no multiple bonds.", "method": {"program": "PySCF 2.15.1, in Gaussian basis sets with density fitting. Elements beyond Kr have scalar-relativistic core potentials, and lighter ones no relativity.", "search": "The learned potential OrbMol-v2 searched each molecule's shapes, conformers and spins. It sought the path from random guesses with the bonds half made, and by drawing the free molecules together, and followed each saddle down on both sides. Isomers of one complex are taken to interconvert freely.", "structures": "The lowest few forms of each molecule and the lowest path's saddles were relaxed in ωB97X-D3(BJ), in def2-TZVP with def2-SVP on C and H. So were that path's intermediates, and the reactants' complex and the deepest one where the potential binds them by over 34 kJ/mol, in one whole spin. That functional also gave the harmonic vibrations (by finite differences), the dipoles, the Mayer bond orders and the Hirshfeld charges, whose free atoms are spherical, spin-restricted Hartree–Fock ones.", "energies": "Single points on those structures in def2-TZVPD, with no counterpoise correction. ωB97M-V is the main method, and each molecule has the spin that is lowest in it. Open shells are unrestricted, and so is a singlet saddle, pair's complex or molecule with a partly filled d shell, where ωB97X-D3(BJ) finds that lower. Those states were tested for stability only in that functional, from which the others start. The d⁰ molecules of Cr, Ru and Os were tested too, unless a doubt says otherwise, but are taken as open shells only where all four functionals prefer that by 8 kJ/mol or more, since exact exchange favours it. Other singlet molecules are restricted and untested. r²SCAN has no exact exchange, and usually puts barriers too low. Spin–orbit coupling is left out, but for the levels of free O, OH and halogen atoms, which are from separate first-order PBE0 runs in our DFT code.", "CCSD(T)": "On restricted Hartree–Fock orbitals with a frozen core, in def2-TZVPP, plus MP2's change on going to def2-QZVPP. It isn't extrapolated to a complete basis. Transition metals' outer s and p shells, and the d shells of Ga to Br and In to I, are correlated in these valence bases with no counterpoise correction, which overbinds their saddles and complexes (by up to 26 kJ/mol, or 39%, in a few tests in MP2).", "thermal_terms": "Ideal gases at 1 bar, of rigid rotors with unscaled harmonic vibrations, each in one conformer. The entropy of modes under about 100 cm⁻¹ is damped by Grimme's formula. All the methods share these terms.", "rates": "Transition-state theory from the free reactants over each saddle, with Eckart's tunnelling. That is in series with their meeting, as hard spheres 5 Å across, and with the products' parting, by detailed balance with such a meeting (or for a single product, with its falling apart at kT/h). They're forward rates, in the limit of high pressure, with any complex in a steady state. An error of 10 kJ/mol changes one eightfold at 300 °C. The shared entropies' error can be tenfold too, and isn't in the spread."}, "known_errors": ["Against measurements on small molecules, ωB97M-V missed three of our five marks. Its reaction enthalpies are off by 7 kJ/mol on average (8%) in 27 cases with no transition metal, which passed, and by 20 (24%) in 14 with one, which missed. Its 16 rates of abstraction are off threefold on average, which passed. Its 12 other rates are off twentyfold, and their changes between like cases by 106%, which missed. The worst are its only two of transition metals: Ti(NMe2)4 with NH3 is ten million times too slow, for no known reason, and Fe(CO)4 with H2, which changes spin, 20,000 times too fast. Its 20 activation energies are off by 7 kJ/mol (42%), which missed. In that order CCSD(T), which lacks that Ti case, is off by 6%, 16%, elevenfold, eightfold and 21%. Four more cases have no calculated rate. Nearly all the rates are of silanes and germanes, and none is of Mo, W, Ru, Rh or Ir, nor of an exchange between centres, a silylation, an addition to an oxo or a transfer of O.", "In 47 random cases with a rate, most of them small, a separate search from other random starts gave one over ten times higher in 1 (2%), by 300,000 times, and over ten times lower in 2.", "DFT refines only the potential's lowest saddle for a stage, unless that fails. "], "molecules": {"YCl3": {"spin": "singlet", "reacting_bonds": ["Y–Cl 2.43 Å, order 1.02"], "charges_e": ["Y +0.87"], "dipole_D": 0.06, "symmetry_number": 6}, "AlH(CH3)2": {"spin": "singlet", "reacting_bonds": ["Al–H 1.59 Å, order 0.94"], "charges_e": ["Al +0.55"], "dipole_D": 0.75, "symmetry_number": 2}, "YHCl2": {"spin": "singlet", "reacting_bonds": ["Y–H 1.97 Å, order 0.95"], "charges_e": ["Y +0.86"], "dipole_D": 0.45, "symmetry_number": 2}, "Al(CH3)2Cl": {"spin": "singlet", "reacting_bonds": ["Al–Cl 2.11 Å, order 1.14"], "charges_e": ["Al +0.58"], "dipole_D": 2.18, "symmetry_number": 2}}, "reaction_enthalpy_at_298_K_kJ_mol": {"ωB97M-V": 55.6, "PW6B95-D3(BJ)": 60.8, "PBE0-D3(BJ)": 59.8, "r²SCAN-D4": 61.0, "CCSD(T)": 61.2, "range": "5.6 kJ/mol, 9% of their mean size", "signs": "agree"}, "of_which_zero_point_kJ_mol": -2.7, "reaction_entropy_at_298_K_J_mol_K": 13.0, "ωB97M-V_reaction_free_energy_at_1_bar_kJ_mol": {"100 °C": 50.4, "200 °C": 48.6, "300 °C": 46.6, "400 °C": 44.5}, "paths": [{"whole_spin": "singlet", "tries": 64, "path": "The lowest found. A lower one may exist.", "stages": [{"no_barrier": "On the potential the free reactants can fall together into an intermediate with both the old and the new bonds with no barrier. ωB97X-D3(BJ) single points at 21 places on that approach, from +2 to -187 kJ/mol over those molecules in their lowest spins, show none over 4 kJ/mol, though one between two of them wouldn't show, and that functional and basis tend to bind more than ωB97M-V does."}, {"no_barrier": "On the potential the free products can fall together into an intermediate with both the old and the new bonds with no barrier. ωB97X-D3(BJ) single points at 23 places on that approach, from +1 to -254 kJ/mol over those molecules in their lowest spins, show none over 4 kJ/mol, though one between two of them wouldn't show, and that functional and basis tend to bind more than ωB97M-V does."}], "lowest_complexes_found": [{"what": "an intermediate with both the old and the new bonds", "enthalpy_over_the_free_reactants_at_298_K_kJ_mol": {"ωB97M-V": -152.1, "PW6B95-D3(BJ)": -156.0, "PBE0-D3(BJ)": -157.4, "r²SCAN-D4": -156.2, "range": "5.3 kJ/mol, 3% of their mean size", "signs": "agree"}, "entropy_at_298_K_J_mol_K": -157.6, "parting": ["Y–Cl 2.57 Å, order 0.63", "Al–H 1.71 Å, order 0.45"], "forming": ["Y–H 2.10 Å, order 0.48", "Al–Cl 2.35 Å, order 0.52"], "other_bonds_between_the_two": ["Y–Al 3.17 Å, order 0.16"], "charge_on_the_first_reactants_atoms_e": 0.03}, {"what": "the reactants' complex", "enthalpy_over_the_free_reactants_at_298_K_kJ_mol": {"ωB97M-V": -134.8, "PW6B95-D3(BJ)": -138.2, "PBE0-D3(BJ)": -139.8, "r²SCAN-D4": -140.1, "range": "5.3 kJ/mol, 4% of their mean size", "signs": "agree"}, "entropy_at_298_K_J_mol_K": -178.1, "parting": ["Y–Cl 2.56 Å, order 0.62", "Al–H 1.58 Å, order 0.96"], "forming": ["Y–H 4.31 Å, order 0.00", "Al–Cl 2.35 Å, order 0.54"], "other_bonds_between_the_two": ["Y–C 2.43 Å, order 0.51"], "charge_on_the_first_reactants_atoms_e": -0.01}]}], "rates": {"no_saddle": "The methods enter only by the reaction's free energy, so their agreement says nothing of the rate's error.", "°C": [100, 200, 300, 400], "log10_rate_constant_cm3_per_molecule_and_s": {"ωB97M-V": [-16.6, -14.9, -13.7, -12.9], "PW6B95-D3(BJ)": [-17.3, -15.4, -14.2, -13.3], "PBE0-D3(BJ)": [-17.2, -15.3, -14.1, -13.2], "r²SCAN-D4": [-17.4, -15.4, -14.2, -13.3], "CCSD(T)": [-17.4, -15.5, -14.2, -13.3], "range": [0.8, 0.6, 0.5, 0.4]}, "ωB97M-V_log10_chance_per_collision": [-7.1, -5.4, -4.3, -3.5], "ωB97M-V_limited_at_300_°C_by": "the products' parting, so this is only a ceiling, and the need to line up can make the real rate far lower"}, "doubts": ["Some of these results are doubtful; see the notes after them."], "notes_on_the_results": {"doubts": ["At 100 °C and 1 bar a complex's free energy in ωB97M-V is 93 kJ/mol under both the free reactants' and the products'. So once collisions have cooled it the pair can be held there, and the products may come far more slowly than this rate, which counts only free reactants."]}, "run_times": ["search over shapes, conformers and spins, with the learned potential OrbMol-v2, 4 runs (4 to 10 atoms): 12 to 28 s each on 4 vCPUs (AMD EPYC).", "ωB97X-D3(BJ) relaxations and vibrations, and single points in four functionals, in PySCF (4 atoms): 78 s on 8 vCPUs (AMD EPYC).", "ωB97X-D3(BJ) relaxations and vibrations, and single points in four functionals, in PySCF, 3 runs (4 to 10 atoms): 66 to 141 s each on 4 vCPUs (AMD EPYC).", "search for a reaction's path, with the learned potential OrbMol-v2 (14 atoms): 295 s on 16 vCPUs (AMD EPYC).", "ωB97X-D3(BJ) single points along a path, in PySCF, 2 runs (14 atoms): 217 to 261 s each on 8 vCPUs (AMD EPYC).", "ωB97X-D3(BJ) relaxation of a complex, its vibrations, and single points in four functionals, in PySCF, 2 runs (14 atoms): 878 to 1,015 s each on 8 vCPUs (AMD EPYC).", "CCSD(T) in a triple-zeta basis, and MP2 in that and a quadruple-zeta one, in PySCF, 2 runs (4 to 10 atoms): 117 to 167 s each on 8 vCPUs (AMD EPYC).", "CCSD(T) in a triple-zeta basis, and MP2 in that and a quadruple-zeta one, in PySCF, 2 runs (4 to 10 atoms): 62 to 158 s each on 4 vCPUs (AMD EPYC)."]}